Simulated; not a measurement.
{"series": "Ordered monolayers: R = 1H,1H,2H,2H-perfluorodecyl; bare CoSi₂(111), ending in a Si–Co–Si trilayer; 2.34 molecules per nm²", "what_changes": "the head", "about": "These values are gathered from the members' own records, and the series may have further members that aren't given here. A pair of members is compared in the methods that have both. The methods disagree on it if two put it in opposite orders, each by more than any stated margin, and it's otherwise too close to tell if one is within that margin. Signs are counted likewise. A percentage is null where the mean size is within the margin. Agreement between methods doesn't show that they're right.", "quantities": [{"quantity": "the energy of the equation, per molecule, in eV", "methods_and_checks": ["Plane-wave PAW DFT in VASP 6.6.1, at 0 K with no vibrations. rev-vdW-DF2 relaxed the structures, and r²SCAN+rVV10, optB88-vdW and BEEF-vdW are single points on those. These calculations missed our marks against measured monolayers, as their changes of work function are off by 69 to 87%, mostly too negative, and their energies are unchecked. A second, harder search of 55 random layers found a packing over 0.1 eV lower for 3 of them, by up to 0.3 eV (16%). It moved their changes of work function, which depend strongly on the packing, by about 0.14 eV (12%) on average, and by up to 1.6 eV."], "members": [{"member": "R–COOH → RCOO* + ½ H₂", "rev-vdW-DF2": -1.61, "r²SCAN+rVV10": -1.96, "optB88-vdW": -2.03, "BEEF-vdW": -1.54}, {"member": "R–NH₂ → RNH₂*", "rev-vdW-DF2": -1.68, "r²SCAN+rVV10": -1.99, "optB88-vdW": -2.01, "BEEF-vdW": -1.54}, {"member": "R–PO(OH)₂ → RPO₃H* + ½ H₂", "rev-vdW-DF2": -2.36, "r²SCAN+rVV10": -2.67, "optB88-vdW": -2.8, "BEEF-vdW": -2.27}, {"member": "R–SH → RS* + ½ H₂", "rev-vdW-DF2": -2.08, "r²SCAN+rVV10": -2.37, "optB88-vdW": -2.39, "BEEF-vdW": -1.99}], "agreement": {"margin": 0.1, "all methods": {"on_each_member's_sign": {"agree": 4, "disagree": 0}, "on_each_pair's_order": {"agree": 5, "disagree": 0, "too_close_to_tell": 1}}, "r²SCAN+rVV10 against rev-vdW-DF2": {"on_each_member's_sign": {"agree": 4, "disagree": 0}, "on_each_pair's_order": {"agree": 5, "disagree": 0, "too_close_to_tell": 1}, "mean_difference": -0.315, "mean_absolute_difference_as_percent_of_the_mean_size": 16.3, "mean_absolute_difference_in_changes_between_members_as_percent_of_their_mean_size": 6.8}, "optB88-vdW against rev-vdW-DF2": {"on_each_member's_sign": {"agree": 4, "disagree": 0}, "on_each_pair's_order": {"agree": 5, "disagree": 0, "too_close_to_tell": 1}, "mean_difference": -0.375, "mean_absolute_difference_as_percent_of_the_mean_size": 19.4, "mean_absolute_difference_in_changes_between_members_as_percent_of_their_mean_size": 18.1}, "BEEF-vdW against rev-vdW-DF2": {"on_each_member's_sign": {"agree": 4, "disagree": 0}, "on_each_pair's_order": {"agree": 5, "disagree": 0, "too_close_to_tell": 1}, "mean_difference": 0.0975, "mean_absolute_difference_as_percent_of_the_mean_size": 5.0, "mean_absolute_difference_in_changes_between_members_as_percent_of_their_mean_size": 7.9}}}, {"quantity": "the change of work function, in eV", "methods_and_checks": ["Plane-wave PAW DFT in VASP 6.6.1, at 0 K with no vibrations. rev-vdW-DF2 relaxed the structures, and r²SCAN+rVV10, optB88-vdW and BEEF-vdW are single points on those. These calculations missed our marks against measured monolayers, as their changes of work function are off by 69 to 87%, mostly too negative, and their energies are unchecked. A second, harder search of 55 random layers found a packing over 0.1 eV lower for 3 of them, by up to 0.3 eV (16%). It moved their changes of work function, which depend strongly on the packing, by about 0.14 eV (12%) on average, and by up to 1.6 eV."], "members": [{"member": "R–COOH → RCOO* + ½ H₂", "rev-vdW-DF2": -1.08, "r²SCAN+rVV10": -1.24, "optB88-vdW": -1.07, "BEEF-vdW": -1.04}, {"member": "R–NH₂ → RNH₂*", "rev-vdW-DF2": -1.49, "r²SCAN+rVV10": -1.6, "optB88-vdW": -1.49, "BEEF-vdW": -1.49}, {"member": "R–PO(OH)₂ → RPO₃H* + ½ H₂", "rev-vdW-DF2": -0.64, "r²SCAN+rVV10": -0.74, "optB88-vdW": -0.62, "BEEF-vdW": -0.61}, {"member": "R–SH → RS* + ½ H₂", "rev-vdW-DF2": -0.33, "r²SCAN+rVV10": -0.42, "optB88-vdW": -0.31, "BEEF-vdW": -0.28}], "agreement": {"margin": 0.3, "all methods": {"on_each_member's_sign": {"agree": 3, "disagree": 0, "too_close_to_tell": 1}, "on_each_pair's_order": {"agree": 6, "disagree": 0}}, "r²SCAN+rVV10 against rev-vdW-DF2": {"on_each_member's_sign": {"agree": 4, "disagree": 0}, "on_each_pair's_order": {"agree": 6, "disagree": 0}, "mean_difference": -0.115, "mean_absolute_difference_as_percent_of_the_mean_size": 13.0, "mean_absolute_difference_in_changes_between_members_as_percent_of_their_mean_size": 5.6}, "optB88-vdW against rev-vdW-DF2": {"on_each_member's_sign": {"agree": 4, "disagree": 0}, "on_each_pair's_order": {"agree": 6, "disagree": 0}, "mean_difference": 0.0125, "mean_absolute_difference_as_percent_of_the_mean_size": 1.4, "mean_absolute_difference_in_changes_between_members_as_percent_of_their_mean_size": 1.8}, "BEEF-vdW against rev-vdW-DF2": {"on_each_member's_sign": {"agree": 3, "disagree": 0, "too_close_to_tell": 1}, "on_each_pair's_order": {"agree": 6, "disagree": 0}, "mean_difference": 0.03, "mean_absolute_difference_as_percent_of_the_mean_size": 3.4, "mean_absolute_difference_in_changes_between_members_as_percent_of_their_mean_size": 4.1}}}]}